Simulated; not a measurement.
{"material": "P6₄22 TaSi₂(10-10) on Pa-3 MgSe₂(100)", "family": "metals on semiconductors and insulators", "design": {"substrate": "MgSe2", "film": "TaSi2", "fit": 1}, "method": "One abrupt interface between two stoichiometric slabs in vacuum, at 0 K, with the film strained to the substrate. Indices are on the axes of each space group's standard setting. Each crystal was relaxed beforehand in r²SCAN+rVV10 in VASP. The learned potential PET-MAD ranked its faces and endings, and with D3 chose the arrangement, and but for magnetic metals and some other magnets set the film's thinning and inner displacements and each slab's far face, which DFT holds as they are. r²SCAN+rVV10 in our DFT code (PAW, 480 eV, dipole correction) relaxed up to 6 Å on each side of the interface, and the same atoms of each slab alone, for up to three pairs of endings. The values are those of the pair with the highest work of separation less the cost of its two cuts, which is the potential's less what the bare slabs gain in DFT. Band edges are those of the unstrained bulk crystals in HSE06, plus any spin–orbit shift from r²SCAN in VASP, lined up by the atoms' potentials in each slab's middle, and followed to the interface along any field there.", "check_against_measurements": {"summary": "The barriers were compared with published measurements on 249 pairs, whatever face was measured and with a pair's two barriers related by its measured gap, and were 0.45 eV off for electrons and 0.53 for holes (root mean square), with the largest misses on wide gaps. Their differences between two substrates under one metal beat predicting none, though for electrons only narrowly without the gaps of over 5 eV, but those between two metals on one substrate didn't: they were 0.44 eV off against 0.38, though 70% of those measured at 0.2 eV or more had the right sign. The works were compared with those of 62 pairs, mostly from liquid drops on ceramics or glass and then raised by 28% (the median by which the solid metals' calculated surface energies exceed their liquids' measured surface tensions), and were 0.76 J/m² too high on average, most of all on nitrides, SiC and diamond, and their differences were worse than predicting none (1.04 against 0.54 J/m²). The dipole is unchecked. Where two metals' barriers were calculated to differ by 0.65 eV or more, the measured difference was typically a third of that, so a ranking of metals is the calculation's, and may not hold in real contacts. The 25 electron barriers that were calculated at 0.6 eV or less, with 1.5 eV or more for holes, were 0.5 eV too low on average. About a fifth of the library was added after this comparison: most of its magnets, ordered alloys and semimetals, every crystal of over 24 atoms, and those with Pr, Nd or a noble gas. Eleven electron barriers with those metals, seven of them Cr's, were then 0.77 eV off, or 0.43 without Cr on BN, which was 2.2 eV too low. Three more were stopped unfinished.", "properties": {"electron barrier": {"bar": "missed, with an error in a change of substrate of 0.63 eV, against a bar of 0.40 and 1.31 for predicting no change", "least_change_taken_as_resolved": "0.65 eV"}, "hole barrier": {"bar": "missed, with an error in a change of substrate of 0.80 eV, against a bar of 0.40 and 1.71 for predicting no change", "least_change_taken_as_resolved": "0.8 eV"}}, "failed": {"a barrier's change between two metals on one substrate": "an error of 0.44 eV, against a bar of 0.40 and 0.38 for predicting no change", "work of separation": "an error in a change of 1.04 J/m², against a bar of 0.45 and 0.54 for predicting no change"}}, "known_limit": "Against measurements of liquid metals on crystals with a gap, this method's works of separation did worse than predicting no change. They are those of ideal, clean faces, and can be many times the measured ones, above all on diamond, SiC and nitrides.", "warnings": ["Nothing tests how far the two crystals would react in time, or whether this interface could be grown. Other faces, endings or oxygen contents can give very different values."], "caution": "Some of these results are doubtful; see the notes after them.", "substrate": {"formula": "MgSe2", "space_group": "Pa-3", "lattice_lengths_A": [6.441, 6.441, 6.441], "face": "(100)", "cells_in_the_ending": 1, "outer_planes_before_relaxing": "Se₂, Mg₂ at 0.7 Å, Se₂ at 1.4 Å", "on_the_relaxed_bare_face": "each element's outermost atom lies at a depth of 0.0 Å for Se and 0.9 Å for Mg", "hse06_gap_eV": 2.67, "r2scan_rvv10_gap_without_spin_orbit_coupling_eV": 2.09, "spin_orbit_coupling_included": true, "bare_ionisation_energy_eV": 5.95, "bare_electron_affinity_eV": 3.29}, "film": {"formula": "TaSi2", "space_group": "P6_422", "lattice_lengths_A": [4.767, 4.767, 6.553], "face": "(10-10)", "cells_in_the_ending": 1, "outer_planes_before_relaxing": "Ta, Si₂ at 0.7 Å, Si at 1.3 Å, Ta₂ at 2.1 Å", "on_the_relaxed_bare_face": "each element's outermost atom lies at a depth of 0.0 Å for Ta and 0.3 Å for Si", "note": "The lattice lengths are the unstrained crystal's, and the bare levels the strained film's.", "bare_work_function_eV": 3.84}, "fit": "4 cells of TaSi₂(10-10) on 3 of MgSe₂(100), with [0001] along [010], in 124.5 Å² and 216 atoms; the film is strained by +1.3% and −1.7% in the plane and +0.4% along its normal", "values": {"electron_barrier_eV": 0.82, "hole_barrier_eV": 1.85, "work_of_separation_J_per_m2": 1.78, "shortest_distance_across_A": 2.3, "interface_dipole_eV": -0.26}, "standard_errors": {}, "definitions": {"electron_barrier_eV": "The substrate's conduction edge less the Fermi level.", "hole_barrier_eV": "The Fermi level less the substrate's valence edge.", "work_of_separation_J_per_m2": "The energy to part the interface into two relaxed slabs, with the film still strained.", "shortest_distance_across_A": "The shortest distance between an atom of the substrate and one of the film.", "interface_dipole_eV": "How far joining raises the film's levels against the substrate's, from where a common vacuum level puts them."}, "search": ["the learned potential PET-MAD, with D3's dispersion, relaxed 32 placings of 2 pairs of endings, and has a work of separation of 1.97 J/m² for this one", "MgSe₂ ends, before relaxing and in one cell of its face, in Se₂, Mg₂ at 0.7 Å, Se₂ at 1.4 Å", "TaSi₂ ends, before relaxing and in one cell of its face, in Ta, Si₂ at 0.7 Å, Si at 1.3 Å, Ta₂ at 2.1 Å", "TaSi₂ is chiral, and the search may have laid it in either hand"], "other_endings": ["in the same DFT with TaSi₂ ending in Si₂, Si at 0.7 Å, Ta₂ at 1.4 Å, Si at 2.2 Å, which ranks 0.66 J/m² behind: electron barrier 1.45 eV, hole barrier 1.22 eV, dipole −0.22 eV and work of separation 1.12 J/m², with a bare work function of 4.52 eV for TaSi₂ and Si–Se nearest across (its joined cell's furthest atom, of Si, moved 2.34 Å; less sure, for a rearranged joined cell and the start of a reaction or of mixing)"], "bonding": "shortest distance across 2.30 Å (Si–Se, the film's atom first); contacts within 1.17 times their covalent radii and 0.7 Å of both atoms' shortest: Si–Se 5.6 per nm² at 2.30–2.67 Å, Ta–Se 11.2 per nm² at 2.57–2.90 Å, Si–Mg 0.8 per nm² at 2.87 Å, Ta–Mg 2.4 per nm² at 3.11–3.20 Å", "structure": {"cell_A": [[6.441, 0.0, 0.0], [0.0, 19.323, 0.0], [0.0, 0.0, 44.8]], "symbols": "Se Se Mg Mg Se Se Se Se Mg Mg Se Se Se Se Mg Mg Se Se Se Se Mg Mg Se Se Se Se Mg Mg Se Se Se Se Mg Mg Se Se Se Se Mg Mg Se Se Se Se Mg Mg Se Se Se Se Mg Mg Se Se Se Se Mg Mg Se Se Se Se Mg Mg Se Se Se Se Mg Mg Se Se Se Se Mg Mg Se Se Se Se Mg Mg Se Se Se Se Mg Mg Se Se Se Se Mg Mg Se Se Se Se Mg Mg Se Se Se Se Mg Mg Se Se Si Si Si Ta Ta Si Si Si Ta Si Si Si Ta Ta Si Si Si Ta Si Si Si Ta Ta Si Si Si Ta Si Si Si Ta Ta Si Si Si Ta Si Si Si Ta Ta Si Si Si Ta Si Si Si Ta Ta Si Si Si Ta Si Si Si Ta Ta Si Si Si Ta Si Si Si Ta Ta Si Si Si Ta Si Si Si Ta Ta Si Si Si Ta Si Si Si Ta Ta Si Si Si Ta Si Si Si Ta Ta Si Si Si Ta Si Si Si Ta Ta Si Si Si Ta", "substrate_atoms": 108, "positions_from_the_learned_potential_A": [[3.93, 4.03, 7.08], [5.73, 0.81, 7.09], [6.32, 3.25, 8.01], [3.34, 0.03, 8.01], [2.53, 2.61, 8.4], [0.69, 5.83, 8.41], [3.93, 5.73, 10.44], [5.73, 2.51, 10.44], [0.03, 19.31, 11.03], [3.18, 3.2, 11.03], [2.53, 0.69, 11.76], [0.69, 3.91, 11.76], [3.91, 3.91, 13.61], [5.76, 0.69, 13.61], [0.0, 3.22, 14.29], [3.22, 0.0, 14.29], [2.53, 2.53, 14.98], [0.69, 5.76, 14.98], [3.91, 5.76, 16.83], [5.76, 2.53, 16.83], [0.0, 0.0, 17.51], [3.22, 3.22, 17.51], [2.53, 0.69, 18.2], [0.69, 3.91, 18.2], [4.0, 3.89, 20.1], [5.87, 0.68, 20.3], [0.14, 3.23, 20.69], [3.27, 0.04, 20.6], [2.63, 2.54, 21.52], [0.76, 5.76, 21.54], [4.11, 5.79, 23.91], [6.15, 1.91, 24.07], [0.81, 18.95, 24.17], [4.03, 3.27, 23.63], [2.96, 1.32, 24.84], [0.79, 4.7, 24.83], [3.93, 10.47, 7.08], [5.73, 7.25, 7.09], [6.32, 9.69, 8.01], [3.34, 6.47, 8.01], [2.53, 9.05, 8.4], [0.69, 12.27, 8.41], [3.93, 12.17, 10.44], [5.73, 8.95, 10.44], [0.03, 6.42, 11.03], [3.18, 9.64, 11.03], [2.53, 7.13, 11.76], [0.69, 10.35, 11.76], [3.91, 10.35, 13.61], [5.76, 7.13, 13.61], [0.0, 9.66, 14.29], [3.22, 6.44, 14.29], [2.53, 8.98, 14.98], [0.69, 12.2, 14.98], [3.91, 12.2, 16.83], [5.76, 8.98, 16.83], [0.0, 6.44, 17.51], [3.22, 9.66, 17.51], [2.53, 7.13, 18.2], [0.69, 10.35, 18.2], [3.88, 10.24, 20.01], [5.78, 7.11, 20.15], [6.42, 9.69, 20.65], [3.25, 6.43, 20.68], [2.47, 8.89, 21.4], [0.66, 12.17, 21.25], [3.31, 12.4, 23.02], [5.55, 9.53, 23.84], [6.43, 7.02, 23.77], [3.07, 10.03, 23.69], [2.07, 8.09, 25.06], [1.1, 11.78, 25.53], [3.93, 16.91, 7.08], [5.73, 13.7, 7.09], [6.32, 16.13, 8.01], [3.34, 12.91, 8.01], [2.53, 15.49, 8.4], [0.69, 18.71, 8.41], [3.93, 18.61, 10.44], [5.73, 15.39, 10.44], [0.03, 12.86, 11.03], [3.18, 16.08, 11.03], [2.53, 13.57, 11.76], [0.69, 16.79, 11.76], [3.91, 16.79, 13.61], [5.76, 13.57, 13.61], [0.0, 16.1, 14.29], [3.22, 12.88, 14.29], [2.53, 15.42, 14.98], [0.69, 18.64, 14.98], [3.91, 18.64, 16.83], [5.76, 15.42, 16.83], [0.0, 12.88, 17.51], [3.22, 16.1, 17.51], [2.53, 13.57, 18.2], [0.69, 16.79, 18.2], [3.96, 16.83, 20.12], [5.68, 13.56, 19.95], [6.39, 16.01, 20.83], [3.22, 12.82, 20.59], [2.48, 15.48, 21.42], [0.88, 18.5, 21.52], [4.91, 17.8, 24.72], [6.01, 14.93, 23.51], [5.77, 12.38, 23.46], [3.55, 15.69, 23.72], [3.54, 13.93, 25.65], [1.49, 16.65, 25.5], [0.83, 13.89, 37.71], [3.42, 11.85, 37.72], [5.34, 15.28, 37.28], [1.06, 11.6, 36.54], [3.18, 14.13, 36.54], [5.34, 12.86, 35.94], [3.19, 11.74, 35.11], [1.06, 13.99, 35.11], [5.34, 10.45, 34.49], [1.03, 11.71, 33.84], [3.21, 14.02, 33.84], [5.34, 12.86, 33.22], [1.04, 14.07, 32.45], [3.2, 11.66, 32.45], [5.35, 10.46, 31.71], [3.21, 14.12, 31.04], [1.06, 11.59, 31.04], [5.37, 12.87, 30.41], [1.08, 14.15, 29.73], [3.23, 11.59, 29.76], [5.36, 15.29, 29.08], [1.1, 11.61, 28.28], [3.22, 14.08, 28.31], [5.38, 12.85, 27.67], [3.37, 11.54, 27.02], [1.0, 13.97, 26.97], [5.49, 10.41, 26.36], [0.83, 18.72, 37.71], [3.42, 16.68, 37.72], [5.34, 0.79, 37.28], [1.06, 16.43, 36.54], [3.18, 18.96, 36.54], [5.34, 17.69, 35.94], [3.19, 16.57, 35.11], [1.06, 18.82, 35.11], [5.34, 15.28, 34.49], [1.03, 16.54, 33.84], [3.21, 18.85, 33.84], [5.34, 17.69, 33.22], [1.04, 18.9, 32.45], [3.2, 16.49, 32.45], [5.34, 15.28, 31.7], [3.19, 18.97, 31.06], [1.04, 16.43, 31.05], [5.34, 17.69, 30.41], [1.01, 18.99, 29.76], [3.18, 16.42, 29.78], [5.3, 0.81, 29.11], [1.05, 16.55, 28.31], [3.17, 18.92, 28.43], [5.37, 17.84, 27.62], [3.34, 16.57, 27.15], [1.05, 19.1, 27.04], [5.54, 15.5, 26.2], [0.83, 4.23, 37.71], [3.42, 2.19, 37.72], [5.34, 5.62, 37.28], [1.06, 1.94, 36.54], [3.18, 4.47, 36.54], [5.34, 3.2, 35.94], [3.19, 2.08, 35.11], [1.06, 4.33, 35.11], [5.34, 0.79, 34.49], [1.03, 2.04, 33.84], [3.21, 4.36, 33.84], [5.34, 3.2, 33.22], [1.04, 4.41, 32.45], [3.2, 1.99, 32.45], [5.33, 0.78, 31.73], [3.19, 4.48, 31.06], [1.03, 1.94, 31.08], [5.31, 3.2, 30.4], [1.03, 4.46, 29.78], [3.15, 1.96, 29.77], [5.3, 5.6, 29.09], [0.97, 2.05, 28.43], [3.18, 4.41, 28.36], [5.28, 3.17, 27.45], [3.09, 1.92, 27.07], [0.99, 4.45, 27.09], [5.26, 0.75, 26.26], [0.83, 9.06, 37.71], [3.42, 7.02, 37.72], [5.34, 10.45, 37.28], [1.06, 6.77, 36.54], [3.18, 9.3, 36.54], [5.34, 8.03, 35.94], [3.19, 6.91, 35.11], [1.06, 9.16, 35.11], [5.34, 5.62, 34.49], [1.03, 6.88, 33.84], [3.21, 9.19, 33.84], [5.34, 8.03, 33.22], [1.04, 9.24, 32.45], [3.2, 6.83, 32.45], [5.33, 5.61, 31.72], [3.21, 9.31, 31.07], [1.04, 6.75, 31.07], [5.35, 8.03, 30.39], [1.08, 9.26, 29.77], [3.19, 6.78, 29.75], [5.4, 10.43, 29.09], [1.0, 6.79, 28.45], [3.25, 9.21, 28.41], [5.31, 7.96, 27.37], [3.09, 6.84, 26.99], [1.09, 9.02, 27.03], [5.22, 5.54, 26.35]], "relaxed_positions_A": [[3.93, 4.03, 7.08], [5.73, 0.81, 7.09], [6.32, 3.25, 8.01], [3.34, 0.03, 8.01], [2.53, 2.61, 8.4], [0.69, 5.83, 8.41], [3.93, 5.73, 10.44], [5.73, 2.51, 10.44], [0.03, 19.31, 11.03], [3.18, 3.2, 11.03], [2.53, 0.69, 11.76], [0.69, 3.91, 11.76], [3.91, 3.91, 13.61], [5.76, 0.69, 13.61], [0.0, 3.22, 14.29], [3.22, 0.0, 14.29], [2.53, 2.53, 14.98], [0.69, 5.76, 14.98], [3.91, 5.76, 16.83], [5.76, 2.53, 16.83], [0.0, 0.0, 17.51], [3.22, 3.22, 17.51], [2.53, 0.69, 18.2], [0.69, 3.91, 18.2], [4.0, 3.89, 20.1], [5.89, 0.67, 20.23], [0.13, 3.2, 20.77], [3.28, 0.04, 20.63], [2.64, 2.54, 21.53], [0.75, 5.76, 21.53], [4.06, 5.83, 23.82], [6.15, 1.86, 23.92], [0.81, 18.91, 24.14], [4.06, 3.3, 23.69], [2.93, 1.35, 24.82], [0.72, 4.69, 24.81], [3.93, 10.47, 7.08], [5.73, 7.25, 7.09], [6.32, 9.69, 8.01], [3.34, 6.47, 8.01], [2.53, 9.05, 8.4], [0.69, 12.27, 8.41], [3.93, 12.17, 10.44], [5.73, 8.95, 10.44], [0.03, 6.42, 11.03], [3.18, 9.64, 11.03], [2.53, 7.13, 11.76], [0.69, 10.35, 11.76], [3.91, 10.35, 13.61], [5.76, 7.13, 13.61], [0.0, 9.66, 14.29], [3.22, 6.44, 14.29], [2.53, 8.98, 14.98], [0.69, 12.2, 14.98], [3.91, 12.2, 16.83], [5.76, 8.98, 16.83], [0.0, 6.44, 17.51], [3.22, 9.66, 17.51], [2.53, 7.13, 18.2], [0.69, 10.35, 18.2], [3.9, 10.23, 20.01], [5.79, 7.12, 20.13], [6.42, 9.68, 20.71], [3.28, 6.42, 20.81], [2.5, 8.91, 21.42], [0.68, 12.18, 21.22], [3.31, 12.38, 23.0], [5.58, 9.53, 23.8], [6.4, 7.01, 23.78], [3.08, 10.05, 23.79], [2.04, 8.06, 25.06], [1.07, 11.81, 25.5], [3.93, 16.91, 7.08], [5.73, 13.7, 7.09], [6.32, 16.13, 8.01], [3.34, 12.91, 8.01], [2.53, 15.49, 8.4], [0.69, 18.71, 8.41], [3.93, 18.61, 10.44], [5.73, 15.39, 10.44], [0.03, 12.86, 11.03], [3.18, 16.08, 11.03], [2.53, 13.57, 11.76], [0.69, 16.79, 11.76], [3.91, 16.79, 13.61], [5.76, 13.57, 13.61], [0.0, 16.1, 14.29], [3.22, 12.88, 14.29], [2.53, 15.42, 14.98], [0.69, 18.64, 14.98], [3.91, 18.64, 16.83], [5.76, 15.42, 16.83], [0.0, 12.88, 17.51], [3.22, 16.1, 17.51], [2.53, 13.57, 18.2], [0.69, 16.79, 18.2], [3.96, 16.84, 20.1], [5.68, 13.57, 19.93], [6.36, 15.98, 20.92], [3.24, 12.81, 20.58], [2.5, 15.46, 21.39], [0.87, 18.48, 21.45], [4.9, 17.8, 24.74], [5.98, 14.94, 23.46], [5.78, 12.39, 23.44], [3.5, 15.65, 23.75], [3.57, 13.88, 25.66], [1.49, 16.63, 25.44], [0.83, 13.9, 37.77], [3.42, 11.86, 37.77], [5.34, 15.29, 37.34], [1.06, 11.61, 36.6], [3.18, 14.14, 36.59], [5.34, 12.87, 35.99], [3.19, 11.75, 35.17], [1.06, 14.0, 35.17], [5.34, 10.46, 34.54], [1.03, 11.72, 33.89], [3.21, 14.03, 33.89], [5.34, 12.87, 33.27], [1.04, 14.08, 32.5], [3.2, 11.67, 32.51], [5.35, 10.46, 31.74], [3.21, 14.13, 31.09], [1.06, 11.59, 31.07], [5.37, 12.88, 30.44], [1.07, 14.17, 29.76], [3.22, 11.59, 29.78], [5.39, 15.29, 29.1], [1.12, 11.58, 28.28], [3.21, 14.08, 28.33], [5.38, 12.83, 27.69], [3.38, 11.56, 26.96], [0.99, 13.95, 26.99], [5.5, 10.45, 26.34], [0.83, 18.73, 37.77], [3.42, 16.69, 37.77], [5.34, 0.8, 37.34], [1.06, 16.44, 36.6], [3.18, 18.97, 36.59], [5.34, 17.7, 35.99], [3.19, 16.58, 35.17], [1.06, 18.83, 35.17], [5.34, 15.29, 34.54], [1.03, 16.55, 33.89], [3.21, 18.86, 33.89], [5.34, 17.7, 33.27], [1.04, 18.91, 32.5], [3.2, 16.5, 32.51], [5.35, 15.3, 31.73], [3.19, 18.98, 31.07], [1.05, 16.43, 31.07], [5.35, 17.7, 30.42], [1.01, 19.01, 29.76], [3.2, 16.42, 29.79], [5.32, 0.81, 29.14], [1.06, 16.5, 28.3], [3.19, 18.91, 28.42], [5.39, 17.84, 27.63], [3.35, 16.55, 27.11], [1.09, 19.18, 26.98], [5.54, 15.48, 26.21], [0.83, 4.24, 37.77], [3.42, 2.2, 37.77], [5.34, 5.63, 37.34], [1.06, 1.95, 36.6], [3.18, 4.48, 36.59], [5.34, 3.21, 35.99], [3.19, 2.09, 35.17], [1.06, 4.34, 35.17], [5.34, 0.8, 34.54], [1.03, 2.05, 33.89], [3.21, 4.37, 33.89], [5.34, 3.21, 33.27], [1.04, 4.42, 32.5], [3.2, 2.0, 32.51], [5.33, 0.79, 31.75], [3.18, 4.5, 31.06], [1.02, 1.95, 31.1], [5.3, 3.2, 30.43], [0.99, 4.49, 29.82], [3.16, 1.94, 29.79], [5.28, 5.62, 29.12], [0.98, 2.1, 28.44], [3.13, 4.41, 28.36], [5.24, 3.17, 27.43], [3.11, 1.87, 27.07], [0.91, 4.53, 27.1], [5.26, 0.74, 26.23], [0.83, 9.07, 37.77], [3.42, 7.03, 37.77], [5.34, 10.46, 37.34], [1.06, 6.78, 36.6], [3.18, 9.31, 36.59], [5.34, 8.04, 35.99], [3.19, 6.92, 35.17], [1.06, 9.17, 35.17], [5.34, 5.63, 34.54], [1.03, 6.88, 33.89], [3.21, 9.2, 33.89], [5.34, 8.04, 33.27], [1.04, 9.25, 32.5], [3.2, 6.84, 32.51], [5.33, 5.62, 31.74], [3.21, 9.31, 31.09], [1.04, 6.77, 31.1], [5.34, 8.04, 30.41], [1.07, 9.29, 29.79], [3.19, 6.78, 29.77], [5.39, 10.46, 29.13], [0.99, 6.82, 28.48], [3.26, 9.23, 28.41], [5.32, 7.98, 27.38], [3.09, 6.84, 26.96], [1.07, 9.02, 27.03], [5.19, 5.54, 26.32]], "largest_force_eV_per_A": 0.043}, "notes_on_the_results": {"warnings": ["The joined cell has rearranged, moving an atom of Se in MgSe₂ by 2.0 Å, and another search could end elsewhere.", "The crystals have begun to react or mix, and the values include that. These atoms have lost at least half of their shortest bonds to their own crystal, and are bonded to the other: 1 Se of MgSe₂ (from Se to Ta), 3 Se of MgSe₂ (from Mg to Ta) and 1 Se of MgSe₂ (from Mg to Si)."]}, "run_times": ["structure search with the learned potential PET-MAD and D3 (216 atoms): 383 s on 16 vCPUs (Intel Xeon).", "r²SCAN+rVV10 potentials and edges of a bulk crystal in our DFT code (12 atoms): 12 s on 16 vCPUs (Intel Xeon).", "HSE06 band edges of a bulk crystal in our DFT code (12 atoms): 14 s on 16 vCPUs (AMD EPYC).", "r²SCAN+rVV10 relaxation of a slab in our DFT code, 5 runs (108 to 216 atoms): 317 to 3,728 s each on 16 vCPUs (Intel Xeon).", "r²SCAN+rVV10 single point of a slab in our DFT code, 5 runs (108 to 216 atoms): 69 to 850 s each on 16 vCPUs (Intel Xeon)."]}